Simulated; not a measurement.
{"formula": "CaAgGa", "space_group": "Imm2", "property": "plasma frequency and Fermi velocity", "method": {"name": "r²SCAN", "program": "The DFT code and BoltzTraP2 26.3.1", "known_error": "In our tests on 28 metals, its plasma frequencies missed the measured ones by 13% in the median and were mostly too high, most of all in the magnets Fe and FeSn, at 1.7 and 2.6 times the measured."}, "notes": ["BoltzTraP2 interpolated the bands from 317 irreducible k-points. The sums over the Fermi surface are at 300 K, without spin–orbit coupling. The plasma frequency is Drude's, unscreened. All electrons are taken to have one mean free path λ, which isn't calculated. Correlations that make electrons heavier are left out."], "caution": "The crystal's structure or ground state is in some doubt; see the notes after the results.", "structure": {"cell": {"a": 4.615, "b": 7.322, "c": 7.755}, "sites": [["Ca", "2a", 0, 0, 0], ["Ca", "2b", 0, 0.5, 0.1021], ["Ag", "4d", 0, 0.2011, 0.3888], ["Ga", "4d", 0, 0.3191, 0.7162]], "relaxed_in": "r²SCAN", "starting_structure": "a guess, made by putting other elements into another crystal's structure, and relaxing or resizing it with learned potentials"}, "values": {"plasma_frequency_eV": 3.98, "rms_fermi_velocity_1e5_m_per_s": 5.7, "resistivity_times_mean_free_path_1e-16_ohm_m2": 20.2, "lowest_plasma_frequency_eV": 2.88, "highest_plasma_frequency_eV": 4.89, "resistivity_times_mean_free_path_along_best_axis_1e-16_ohm_m2": 15.1, "resistivity_times_mean_free_path_along_worst_axis_1e-16_ohm_m2": 34.2}, "ground_state": {"method": "r²SCAN", "program": "dft", "energy_above_hull_meV_per_atom": 0, "magnetic_order": "none"}, "notes_on_the_results": {"notes": ["The plasma frequency is 4.89 eV along a, 3.93 along c and 2.88 along b, with a root mean square of 3.98. On their own k-mesh, these sums have 0.41 states per eV and atom at the Fermi level.", "The resistivity times λ is 15.1 × 10⁻¹⁶ Ω m² along a, 18.7 along c and 34.2 along b, with a harmonic mean of 20.2.", "The remaining notes are on the crystal's structure and ground state.", "Learned potentials relaxed some other structures of this formula and put them higher, and DFT didn't calculate them, so one may still be lower."]}, "run_times": {"this_property": ["r²SCAN single point with band energies (6 atoms, 360 k-points, bands at 106 k-points): 19 s on 4 vCPUs (AMD EPYC).", "r²SCAN single point with band energies, 2 runs (6 atoms, 360 k-points): 14 s (bands at 317 k-points) and 18 s (bands at 320 k-points) on 16 vCPUs (AMD EPYC).", "BoltzTraP2, band interpolation and Boltzmann transport, 2 runs (6 atoms, 4 bands): 7 s (317 irreducible k-points) and 8 s (106 irreducible k-points) on 4 vCPUs (AMD EPYC).", "Together these used 11 vCPU-minutes."]}}